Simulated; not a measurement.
{"formula": "Eu3US6", "space_group": "R-3", "property": "Bader charges", "method": {"name": "r²SCAN+rVV10, with Bader's analysis of the density", "program": "our DFT code", "known_error": "In our tests on over 100 crystals, our DFT code's and VASP's mean charges of an element differed by 0.01 e in the median, and by about 0.3 e at most, in perchlorates, where our DFT code's match a calculation with all the electrons."}, "notes": ["A Bader charge is not an oxidation state: in a salt it's usually smaller, and in an alloy it also counts how the atoms share the space.", "Our own script averages the atoms' charges, and gives any maximum of the density on a bond between two like atoms of a non-metal or metalloid to those atoms.", "Electrons between the atoms, as in an electride, count as an atom's unless the density has a maximum there.", "The values leave out spin–orbit coupling.", "The remaining notes are on the crystal's structure and ground state.", "r²SCAN can make the volume of a compound of divalent Eu 5% too small.", "A partly filled 5f shell has several states in r²SCAN, and a calculation can end in one that is up to 0.1 eV per atom above the lowest, with another gap and another ranking of the magnetic orders.", "The ground state's moments on uranium are the spins alone, without the orbital moments that spin–orbit coupling brings. The real moments on uranium, and their order, may be quite different, or they may vanish.", "r²SCAN+rVV10 can give a metal moments that are too large, or that the real one lacks, and can choose the wrong order."], "structure": {"cell": {"a": 11.731, "c": 13.833}, "sites": [["Eu", "18f", 0.0499, 0.2713, 0.201], ["U", "3a", 0, 0, 0], ["U", "3b", 0, 0, 0.5], ["S", "18f", 0.0222, 0.2005, 0.3993], ["S", "18f", 0.0323, 0.1911, 0.8861]], "relaxed_in": "r²SCAN+rVV10", "starting_structure": "a guess, made by putting other elements into another crystal's structure, and relaxing or resizing it with learned potentials"}, "values": {"mean_charges_e": {"Eu": 1.68, "U": 2.18, "S": -1.2}, "mean_basin_volumes_Å3": {"Eu": 19.8, "U": 18.3, "S": 32.8}}, "ground_state": {"method": "r²SCAN+rVV10", "program": "our DFT code", "energy_above_hull_meV_per_atom": 38, "magnetic_order": "ferromagnetic"}, "notes_on_the_results": {"notes": ["The remaining notes are on the crystal's structure and ground state.", "r²SCAN puts europium's filled 4f states too high, which often closes a gap, and then makes its magnetic order unreliable. In that functional the crystal's electrons nearly fill whole bands, so the real one may well be a semiconductor. r²SCAN puts the filled 5f levels of uranium too high and the empty ones too low, which can close a gap, and then makes its magnetic order unreliable."]}, "run_times": {"this_property": ["Our DFT code, r²SCAN+rVV10 single point with Bader charges (20 atoms, 196 k-points, spin-polarised): 3.8 min on 16 vCPUs (Intel Xeon)."]}}